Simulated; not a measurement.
{"formula": "Hf6Zn6O", "space_group": "Fd-3m", "property": "Bader charges", "method": {"name": "r²SCAN, with Bader's analysis of the density", "program": "our DFT code", "known_error": "In our tests on over 100 crystals, our DFT code's and VASP's mean charges of an element differed by 0.01 e in the median, and by about 0.3 e at most, in perchlorates, where our DFT code's match a calculation with all the electrons."}, "notes": ["Sites are numbered by element in the order of the structure's list, and are given only where an element's atoms differ by 0.05 e or more.", "A Bader charge is not an oxidation state: in a salt it's usually smaller, and in an alloy it also counts how the atoms share the space.", "Our own script averages the atoms' charges, and gives any maximum of the density on a bond between two like atoms of a non-metal or metalloid to those atoms.", "Electrons between the atoms, as in an electride, count as an atom's unless the density has a maximum there.", "The values leave out spin–orbit coupling."], "values": {"mean_charges_e": {"Hf": 0.94, "Zn": -0.69, "O": -1.49}, "charges_of_unlike_sites_e": {"Zn1": -0.62, "Zn2": -0.72}, "mean_basin_volumes_Å3": {"Hf": 17.1, "Zn": 16.0, "O": 10.6}}, "structure": {"origin_choice": 2, "cell": {"a": 11.871}, "sites": [["Hf", "48f", 0.4311, 0.125, 0.125], ["Zn", "16c", 0, 0, 0], ["Zn", "32e", 0.2071, 0.2071, 0.2071], ["O", "8b", 0.375, 0.375, 0.375]], "relaxed_in": "r²SCAN", "starting_structure": "a guess, made by putting other elements into another crystal's structure, and relaxing or resizing it with learned potentials"}, "ground_state": {"method": "r²SCAN", "program": "our DFT code", "energy_above_hull_meV_per_atom": 0, "magnetic_order": "none"}, "run_times": {"this_property": ["Our DFT code, r²SCAN single point with Bader charges (26 atoms, 6×6×6 k-mesh): 85 s on 4 vCPUs (AMD EPYC)."]}}